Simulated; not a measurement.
{"formula": "Sc3NiPt2Sn3", "space_group": "P-62m", "property": "plasma frequency and Fermi velocity", "method": {"name": "r²SCAN", "program": "The DFT code and BoltzTraP2 26.3.1", "known_error": "In our tests on 28 metals, its plasma frequencies missed the measured ones by 13% in the median and were mostly too high, most of all in the magnets Fe and FeSn, at 1.7 and 2.6 times the measured."}, "notes": ["BoltzTraP2 interpolated the bands from 120 irreducible k-points. The sums over the Fermi surface are at 300 K, without spin–orbit coupling. The plasma frequency is Drude's, unscreened. All electrons are taken to have one mean free path λ, which isn't calculated. Correlations that make electrons heavier are left out."], "caution": "Some of these results are doubtful; see the notes after them.", "structure": {"cell": {"a": 7.379, "c": 3.565}, "sites": [["Sc", "3f", 0.3952, 0, 0], ["Ni", "1a", 0, 0, 0], ["Pt", "2d", "1/3", "2/3", 0.5], ["Sn", "3g", 0.7398, 0, 0.5]], "relaxed_in": "r²SCAN", "starting_structure": "a guess, made by putting other elements into another crystal's structure, and relaxing or resizing it with learned potentials"}, "values": {"plasma_frequency_eV": 3.26, "rms_fermi_velocity_1e5_m_per_s": 5.84, "resistivity_times_mean_free_path_1e-16_ohm_m2": 27.8, "lowest_plasma_frequency_eV": 1.3, "highest_plasma_frequency_eV": 5.34, "resistivity_times_mean_free_path_along_best_axis_1e-16_ohm_m2": 10.8, "resistivity_times_mean_free_path_along_worst_axis_1e-16_ohm_m2": 130}, "ground_state": {"method": "r²SCAN", "program": "dft", "energy_above_hull_meV_per_atom": 0, "magnetic_order": "none"}, "notes_on_the_results": {"notes": ["The plasma frequency is 1.30 eV in the ab plane and 5.34 along c, with a root mean square of 3.26. On their own k-mesh, these sums have 0.22 states per eV and atom at the Fermi level.", "The resistivity times λ is 130 × 10⁻¹⁶ Ω m² in the ab plane and 10.8 along c, with a harmonic mean of 27.8.", "Its free electrons move almost only along one direction. Such a metal often opens a gap by a Peierls distortion, which needs a larger cell or less symmetry than the relaxation allows."]}, "run_times": {"this_property": ["r²SCAN single point with band energies, 2 runs (9 atoms, 297 k-points): 23 s (bands at 56 k-points) and 30 s (bands at 120 k-points) on 4 vCPUs (AMD EPYC).", "r²SCAN single point with band energies (9 atoms, 297 k-points, bands at 320 k-points): 23 s on 16 vCPUs (AMD EPYC).", "BoltzTraP2, band interpolation and Boltzmann transport, 2 runs (9 atoms, 7 bands): 4 s (56 irreducible k-points) and 5 s (120 irreducible k-points) on 4 vCPUs (AMD EPYC).", "Together these used 10 vCPU-minutes."]}}